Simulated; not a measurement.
{"formula": "La6MnGe2S14", "space_group": "P3", "property": "pair of antisites", "of": {"defect": "Ge and Mn on each other's sites", "charge": 0}, "method": {"name": "r²SCAN supercell, relaxed in a fixed cell", "program": "dft", "known_error": "It wasn't checked against measurement; in our tests larger cells changed it by up to 0.52 eV, and may change it by more where the two atoms aren't neighbours or leave their sites."}, "notes": ["Two nearby atoms of unlike elements, from among Ge, La and Mn, were exchanged in an antiferromagnetic supercell of 92 atoms that repeats every 11.9 Å, and all atoms were relaxed in the fixed cell.", "Only the neutral defect was calculated, though in a crystal with a gap a charged one may cost less.", "An element's sites are numbered in the order in which the structure lists them.", "The remaining notes are on the crystal's structure and ground state.", "r²SCAN can choose the wrong magnetic order, or give one to a crystal that really has none."], "caution": "The crystal's structure or ground state is in some doubt; see the notes after the results.", "structure": {"cell": {"a": 10.392, "c": 5.843}, "sites": [["La", "3d", 0.1245, 0.3567, 0], ["La", "3d", 0.3563, 0.2307, 0.5061], ["Mn", "1a", 0, 0, 0.2395], ["Ge", "1b", "1/3", "2/3", 0.5827], ["Ge", "1c", "2/3", "1/3", 0.0909], ["S", "1b", "1/3", "2/3", 0.2103], ["S", "1c", "2/3", "1/3", 0.7178], ["S", "3d", 0.0864, 0.2436, 0.4753], ["S", "3d", 0.1089, 0.5883, 0.732], ["S", "3d", 0.2435, 0.1595, 0], ["S", "3d", 0.5216, 0.1084, 0.2381]], "relaxed_in": "r²SCAN", "starting_structure": "a guess, made by putting other elements into another crystal's structure, and relaxing or resizing it with learned potentials"}, "values": {"energy_to_exchange_two_nearby_atoms_eV": 2.0}, "ground_state": {"method": "r²SCAN", "program": "dft", "energy_above_hull_meV_per_atom": 0, "magnetic_order": "antiferromagnetic"}, "notes_on_the_results": {"notes": ["The cheapest pair is Ge1–Mn (6.33 Å), whose exchange takes 2.00 eV.", "The mean distance to the atoms that were nearest to each site goes from 2.21 to 2.36 Å with Mn on Ge1's site (4 S) and from 2.62 to 2.47 Å with Ge on Mn's site (6 S).", "The exchanged atoms' moments: Mn +4.0 μB, against +4.3 on its own site. Each is counted in a sphere whose size follows the atom's shortest bond, so part of a change can come from that. The crystal's gap in r²SCAN is 1.79 eV, and the swap leaves 2.0 empty states in it, about 0.8 eV above the valence band. Its filled levels lie up to about 0.1 eV above the valence band.", "A learned potential (PET-OMat) gave DFT its first guesses, and found no other low minimum by pushing the atoms around this pair, leaving aside any in which it goes back. Also relaxed: another Ge1–Mn (6.33 Å), 0.08 eV higher; La1–Mn (3.55 Å), 0.45 eV higher; another La1–Mn (3.55 Å), 0.45 eV higher; a third La1–Mn (3.55 Å), 0.48 eV higher; Ge2–Mn (6.06 Å), 0.60 eV higher. Further pairs were relaxed only with that potential, which puts La2–Mn (3.61 Å), another La2–Mn (3.61 Å), a third La2–Mn (3.61 Å) and 12 more higher, though it can misrank them.", "The remaining notes are on the crystal's structure and ground state.", "Without a U, the gap in r²SCAN of a compound with moments on an open d shell can be several times too narrow."]}, "run_times": {"this_property": ["The learned potential PET-OMat, relaxations of a supercell with an antisite pair (92 atoms, 21 defect positions): 1.7 min on 16 vCPUs (AMD EPYC).", "r²SCAN relaxation in a fixed cell, 7 runs (92 atoms, 4 k-points, spin-polarised): from 2.4 min (5 steps) to 11 min (18 steps) on 16 vCPUs (Intel Xeon), summing to 34 min.", "r²SCAN single point, 11 runs (spin-polarised): from 29 s (46 atoms, 8 k-points) to 2.6 min (92 atoms, 8 k-points) on 16 vCPUs (Intel Xeon), summing to 14 min.", "Together these used 13 vCPU-hours.", "Its runs, timed or not, include those on the perfect crystal."]}}